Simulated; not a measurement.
{"formula": "FrIn3I8", "space_group": "P-3m1", "property": "Bader charges", "method": {"name": "r²SCAN+rVV10, with Bader's analysis of the density", "program": "our DFT code", "known_error": "In our tests on over 100 crystals, our DFT code's and VASP's mean charges of an element differed by 0.01 e in the median, and by about 0.3 e at most, in perchlorates, where our DFT code's match a calculation with all the electrons."}, "notes": ["Sites are numbered by element in the order of the structure's list, and are given only where an element's atoms differ by 0.05 e or more.", "A Bader charge is not an oxidation state: in a salt it's usually smaller, and in an alloy it also counts how the atoms share the space.", "Our own script averages the atoms' charges, and gives any maximum of the density on a bond between two like atoms of a non-metal or metalloid to those atoms.", "The values leave out spin–orbit coupling.", "The remaining notes are on the crystal's structure and ground state.", "Nearly all the compounds of Fr from which the hull is built are copies of like elements' compounds, so a missing competing phase is likelier than usual.", "The gap of a halide in r²SCAN+rVV10 is typically 25 to 35% too narrow, by our tests."], "values": {"mean_charges_e": {"Fr": 0.86, "In": 1.01, "I": -0.49}, "charges_of_unlike_sites_e": {"In1": 0.73, "In2": 1.15}, "mean_basin_volumes_Å3": {"Fr": 49.1, "In": 24.9, "I": 56.9}}, "structure": {"cell": {"a": 8.581, "c": 10.804}, "sites": [["Fr", "1a", 0, 0, 0], ["In", "1b", 0, 0, 0.5], ["In", "2d", "1/3", "2/3", 0.1922], ["I", "2d", "1/3", "2/3", 0.9419], ["I", "6i", 0.1623, 0.8377, 0.2881]], "relaxed_in": "r²SCAN+rVV10", "starting_structure": "a guess, made by putting other elements into another crystal's structure, with its cell estimated from like compounds, by learned potentials and a fit to DFT's volumes"}, "ground_state": {"method": "r²SCAN+rVV10", "program": "our DFT code", "energy_above_hull_meV_per_atom": 95, "magnetic_order": "none"}, "notes_on_the_results": {"notes": ["The basins leave out 16% of the cell, where the density is under 0.001 electrons per bohr³."]}, "run_times": {"this_property": ["Our DFT code, r²SCAN+rVV10 single point with Bader charges (12 atoms, 72 k-points): 1.9 min on 4 vCPUs (Intel Xeon)."]}}